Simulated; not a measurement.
{"reaction": "WO2Cl2 + SiCl3 → WO2Cl + SiCl4", "what": "Abstraction in the gas: SiCl3 takes Cl from W.", "about": "One reaction of two uncharged molecules in the gas. The first is a precursor for atomic layer or chemical vapour deposition, a fragment of one or the product of its earlier exchanges, and the other a co-reactant, etchant, by-product or radical that it may meet. Such reactions run where doses overlap, and are only analogues of those on a surface. The reaction was listed by rule, so the same pair may react faster in another way, and its molecules may never have been made. Each is taken as a monomer, though some, such as BH3 and many of Al's, dimerise. Formulas show which atoms are joined, and no multiple bonds.", "method": {"program": "PySCF 2.15.1, in Gaussian basis sets with density fitting. Elements beyond Kr have scalar-relativistic core potentials, and lighter ones no relativity.", "search": "The learned potential OrbMol-v2 searched each molecule's shapes, conformers and spins. It sought the path from random guesses with the bonds half made, and by drawing the free molecules together, and followed each saddle down on both sides. Isomers of one complex are taken to interconvert freely.", "structures": "The lowest few forms of each molecule and the lowest path's saddles were relaxed in ωB97X-D3(BJ), in def2-TZVP with def2-SVP on C and H. So were that path's intermediates, and the reactants' complex and the deepest one where the potential binds them by over 34 kJ/mol, in one whole spin. That functional also gave the harmonic vibrations (by finite differences), the dipoles, the Mayer bond orders and the Hirshfeld charges, whose free atoms are spherical, spin-restricted Hartree–Fock ones.", "energies": "Single points on those structures in def2-TZVPD, with no counterpoise correction. ωB97M-V is the main method, and each molecule has the spin that is lowest in it. Open shells are unrestricted, and so is a singlet saddle, pair's complex or molecule with a partly filled d shell, where ωB97X-D3(BJ) finds that lower. Those states were tested for stability only in that functional, from which the others start. The d⁰ molecules of Cr, Ru and Os were tested too, unless a doubt says otherwise, but are taken as open shells only where all four functionals prefer that by 8 kJ/mol or more, since exact exchange favours it. Other singlet molecules are restricted and untested. r²SCAN has no exact exchange, and usually puts barriers too low. Spin–orbit coupling is left out, but for the levels of free O, OH and halogen atoms, which are from separate first-order PBE0 runs in our DFT code.", "CCSD(T)": "On restricted Hartree–Fock orbitals with a frozen core, in def2-TZVPP, plus MP2's change on going to def2-QZVPP. It isn't extrapolated to a complete basis. Transition metals' outer s and p shells, and the d shells of Ga to Br and In to I, are correlated in these valence bases with no counterpoise correction, which overbinds their saddles and complexes (by up to 26 kJ/mol, or 39%, in a few tests in MP2).", "thermal_terms": "Ideal gases at 1 bar, of rigid rotors with unscaled harmonic vibrations, each in one conformer. The entropy of modes under about 100 cm⁻¹ is damped by Grimme's formula. All the methods share these terms.", "rates": "Transition-state theory from the free reactants over each saddle, with Eckart's tunnelling. That is in series with their meeting, as hard spheres 5 Å across, and with the products' parting, by detailed balance with such a meeting (or for a single product, with its falling apart at kT/h). They're forward rates, in the limit of high pressure, with any complex in a steady state. An error of 10 kJ/mol changes one eightfold at 300 °C. The shared entropies' error can be tenfold too, and isn't in the spread."}, "known_errors": ["Against measurements on small molecules, ωB97M-V missed three of our five marks. Its reaction enthalpies are off by 7 kJ/mol on average (8%) in 27 cases with no transition metal, which passed, and by 20 (24%) in 14 with one, which missed. Its 16 rates of abstraction are off threefold on average, which passed. Its 12 other rates are off twentyfold, and their changes between like cases by 106%, which missed. The worst are its only two of transition metals: Ti(NMe2)4 with NH3 is ten million times too slow, for no known reason, and Fe(CO)4 with H2, which changes spin, 20,000 times too fast. Its 20 activation energies are off by 7 kJ/mol (42%), which missed. In that order CCSD(T), which lacks that Ti case, is off by 6%, 16%, elevenfold, eightfold and 21%. Four more cases have no calculated rate. Nearly all the rates are of silanes and germanes, and none is of Mo, W, Ru, Rh or Ir, nor of an exchange between centres, a silylation, an addition to an oxo or a transfer of O.", "In 47 random cases with a rate, most of them small, a separate search from other random starts gave one over ten times higher in 1 (2%), by 300,000 times, and over ten times lower in 2.", "DFT refines only the potential's lowest saddle for a stage, unless that fails. "], "molecules": {"WO2Cl2": {"spin": "singlet", "reacting_bonds": ["W–Cl 2.25 Å, order 1.09"], "charges_e": ["W +0.78"], "dipole_D": 1.84, "symmetry_number": 2}, "SiCl3": {"spin": "doublet", "dipole_D": 0.59, "symmetry_number": 3}, "WO2Cl": {"spin": "doublet", "charges_e": ["W +0.77"], "dipole_D": 2.35, "symmetry_number": 1}, "SiCl4": {"spin": "singlet", "reacting_bonds": ["Si–Cl 2.02 Å, order 1.25"], "charges_e": ["Si +0.34"], "dipole_D": 0.01, "symmetry_number": 12}}, "reaction_enthalpy_at_298_K_kJ_mol": {"ωB97M-V": -27.1, "PW6B95-D3(BJ)": -4.6, "PBE0-D3(BJ)": -1.7, "r²SCAN-D4": 10.5, "CCSD(T)": -14.2, "range": "37.6 kJ/mol, 324% of their mean size", "signs": "differ"}, "of_which_zero_point_kJ_mol": 0.2, "reaction_entropy_at_298_K_J_mol_K": -4.0, "ωB97M-V_reaction_free_energy_at_1_bar_kJ_mol": {"100 °C": -25.5, "200 °C": -24.9, "300 °C": -24.2, "400 °C": -23.5}, "paths": [{"whole_spin": "doublet", "tries": 264, "path": "The lowest found. A lower one may exist.", "stages": [{"saddle_between": "the reactants' complex and the products' complex, by descents in DFT", "imaginary_mode_cm-1": "50i", "enthalpy_over_the_free_reactants_at_298_K_kJ_mol": {"ωB97M-V": 10.5, "PW6B95-D3(BJ)": 8.4, "PBE0-D3(BJ)": 9.4, "r²SCAN-D4": 17.1, "CCSD(T)": 17.5, "range": "9.1 kJ/mol, 72% of their mean size", "signs": "agree"}, "of_which_zero_point_kJ_mol": 2.7, "entropy_at_298_K_J_mol_K": -180.2, "parting": ["W–Cl 2.47 Å, order 0.54"], "forming": ["Si–Cl 2.28 Å, order 0.72"], "other_bonds_between_the_two": ["W–Si 2.78 Å, order 0.42"], "charge_on_the_first_reactants_atoms_e": -0.13, "spin_on_them": 0.67, "structure_Å": "W 0.00 0.00 0.00; Cl -1.69 1.47 1.03; Cl -0.67 0.85 -2.01; O 1.61 0.46 0.27; O -0.13 -1.69 -0.11; Cl 0.76 -0.99 3.05; Si -0.99 -0.03 2.60; Cl -2.49 -1.36 2.50; Cl -1.24 1.26 4.14"}], "lowest_complexes_found": [{"what": "the products' complex", "enthalpy_over_the_free_reactants_at_298_K_kJ_mol": {"ωB97M-V": -43.3, "PW6B95-D3(BJ)": -23.1, "PBE0-D3(BJ)": -20.7, "r²SCAN-D4": -2.9, "range": "40.4 kJ/mol, 180% of their mean size", "signs": "agree"}, "entropy_at_298_K_J_mol_K": -154.2, "parting": ["W–Cl 2.58 Å, order 0.36"], "forming": ["Si–Cl 2.10 Å, order 1.00"], "charge_on_the_first_reactants_atoms_e": -0.26, "spin_on_them": 0.95}, {"what": "the reactants' complex", "enthalpy_over_the_free_reactants_at_298_K_kJ_mol": {"ωB97M-V": -14.0, "PW6B95-D3(BJ)": -17.6, "PBE0-D3(BJ)": -14.3, "r²SCAN-D4": -11.9, "range": "5.7 kJ/mol, 39% of their mean size", "signs": "agree"}, "entropy_at_298_K_J_mol_K": -154.8, "parting": ["W–Cl 2.25 Å, order 1.12"], "forming": ["Si–Cl 4.28 Å, order 0.00"], "other_bonds_between_the_two": ["W–Cl 3.23 Å, order 0.14"], "charge_on_the_first_reactants_atoms_e": -0.03, "spin_on_them": 0.05}]}], "rates": {"°C": [100, 200, 300, 400], "log10_rate_constant_cm3_per_molecule_and_s": {"ωB97M-V": [-17.4, -17.0, -16.7, -16.5], "PW6B95-D3(BJ)": [-17.1, -16.7, -16.5, -16.3], "PBE0-D3(BJ)": [-17.2, -16.9, -16.6, -16.4], "r²SCAN-D4": [-18.3, -17.7, -17.3, -17.0], "CCSD(T)": [-18.4, -17.8, -17.3, -17.0], "range": [1.3, 1.1, 0.8, 0.7]}, "ωB97M-V_log10_chance_per_collision": [-7.8, -7.4, -7.1, -6.9], "ωB97M-V_limited_at_300_°C_by": "a saddle", "ωB97M-V_tunnelling_factor_at_the_highest_saddle": [1.0, 1.0, 1.0, 1.0]}, "doubts": ["An open 5d shell has strong spin–orbit coupling, which is left out, and can move these energies by tens of kJ/mol."], "run_times": ["search over shapes, conformers and spins, with the learned potential OrbMol-v2, 4 runs (4 to 5 atoms): 10 to 18 s each on 4 vCPUs (AMD EPYC, Intel Xeon).", "ωB97X-D3(BJ) relaxations and vibrations, and single points in four functionals, in PySCF, 2 runs (5 atoms): 105 to 180 s each on 8 vCPUs (AMD EPYC).", "ωB97X-D3(BJ) relaxations and vibrations, and single points in four functionals, in PySCF (4 atoms): 217 s on 4 vCPUs (AMD EPYC).", "ωB97X-D3(BJ) relaxations and vibrations, and single points in four functionals, in PySCF (4 atoms): 303 s on 16 vCPUs (AMD EPYC).", "search for a reaction's path, with the learned potential OrbMol-v2, 2 runs (9 atoms): 298 to 364 s each on 16 vCPUs (AMD EPYC).", "ωB97X-D3(BJ) saddle search and vibrations, and single points in four functionals, in PySCF (9 atoms): 9,050 s on 16 vCPUs (AMD EPYC).", "ωB97X-D3(BJ) relaxation of a complex, its vibrations, and single points in four functionals, in PySCF, 2 runs (9 atoms): 1,900 to 2,297 s each on 16 vCPUs (AMD EPYC, Intel Xeon).", "CCSD(T) in a triple-zeta basis, and MP2 in that and a quadruple-zeta one, in PySCF (9 atoms): 15,446 s on 32 vCPUs (AMD EPYC).", "CCSD(T) in a triple-zeta basis, and MP2 in that and a quadruple-zeta one, in PySCF, 4 runs (4 to 5 atoms): 164 to 308 s each on 8 vCPUs (AMD EPYC)."]}